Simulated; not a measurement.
{"what": "One Ar atom of 35 eV hits a monolayer of WSe₂, along the normal, as an ion from a plasma would", "aimed_at": "point 1 of an evenly scattered sequence", "series": "Other records change one of the energy, the projectile, the angle, the aim and the surface.", "method": "Born–Oppenheimer dynamics on r²SCAN forces from plane-wave PAW DFT in VASP, at a cutoff of 400 eV, with the PAW files Se_GW, W_sv_GW and Ar_GW, the Γ point, Gaussian smearing of 0.08 eV and no dipole correction. Our script moved the atoms by velocity Verlet, with a varying time step. The slab was relaxed in r²SCAN, to forces of 0.03 eV/Å, and starts at rest, with no thermal or zero-point motion. The Ar arrives as a neutral atom with 35 eV far from the surface, and stands for an ion that has been neutralised on its way in. Atoms over 6.8 Å to the side of the first contact have a weak friction, which takes up what would have spread sideways, unless the projectile has touched them or they're off their sites. Spin-polarised states are tried as atoms come loose. They're also tried every 70 steps while a bond is broken. From 205 fs on, up to 32 more trials come every four steps while a recoil of B, C, N, O, S, Se, Mo or W that has been torn from its bonds has no moment, or has come back with a high spin (when a lower one is tried), and up to 20 of them every ten steps while a bond is broken and there's no spin. A torn recoil counts as loose. If a trial's state is lower, and the atom or group that gains the moment is loose, that gets the difference back as motion, having been pulled back by too high a state. Otherwise the difference is lost. Whatever comes clear of the slab is taken out of the cell, and its energy is corrected for the rest of its way by calculating it and the slab apart. The run ends 60 fs after the last atom had 1 eV or was on its way out, or at a limit of time or steps. It goes on for up to 510 fs after the hardest collision while a halogen, or a projectile heavier than He, is driven in and most of the energy is potential, since it may then rebound. This one first stopped at 205 fs, and was continued in case a displaced atom had been slow only at its turning point. If a bond has changed, or the slab has gained or lost an atom, it's then relaxed with its back held, which is a sudden quench.", "surface": "The sheet has the bulk crystal's lattice, and hangs free. For this impact it was repeated sideways, to 1.94 times the area. The cell is W₃₁Se₆₂, over 292 Å², and 3.3 Å thick.", "known_errors": "This is one trajectory, and no yield or mean. The first collision changes smoothly with the aim and the energy, but what leaves and what damage stays can change wholly with a shift of a few tenths of an Å, as a real surface's vibrations would bring. The surface is undamaged, where one under a plasma is soon disordered. The electrons stay in their ground state, so an ion's neutralisation energy and any heating of the electrons are left out. The usual cells' sizes and frictions were tested with the learned potential NEP89 and a ZBL repulsion, on 780 impacts of Ar at 25 to 75 eV on 13 surfaces, against cells of about 800 to 1,500 atoms, which for the amorphous ones were wider but no deeper. The projectile's fate was the same in 97%, and the energy that it kept differed by a mean 0.4% of the impact's. Where either cell lost an atom off its top, both lost as many in about 70%. The counts of broken bonds differed by 28% of their mean. The sheet has no substrate, which would stiffen it, and could catch or send back what passes through. This sort of impact hasn't been checked against measurements.", "doubts": ["Some of these results are doubtful; see the notes after them."], "depths": "Depths count down from the host's top, which is the highest atom of its own elements in the slab at rest, outside any loose molecule, and are negative above that. Bonds are judged by distance.", "first_atoms_near_the_line_of_flight_in_r²SCAN": [{"atom": "Se", "depth_Å": 0.0, "off_the_line_by_Å": 0.51, "bonded_to": "3 W", "its_shortest_bond_Å": 2.53, "Bader_charge_e": -0.57}, {"atom": "W", "depth_Å": 1.67, "off_the_line_by_Å": 1.48, "bonded_to": "6 Se", "its_shortest_bond_Å": 2.53, "Bader_charge_e": 1.14}, {"atom": "W", "depth_Å": 1.67, "off_the_line_by_Å": 1.98, "bonded_to": "6 Se", "its_shortest_bond_Å": 2.53, "Bader_charge_e": 1.14}, {"atom": "Se", "depth_Å": 3.33, "off_the_line_by_Å": 0.51, "bonded_to": "3 W", "its_shortest_bond_Å": 2.53, "Bader_charge_e": -0.57}], "outcome_in_r²SCAN": "The Ar is reflected, and keeps 9.33 eV (26.7% of its energy). Knocked out through the back: Se. Once relaxed, atoms of the slab that have moved by over 1 Å: 1 Se (it began level with the host's top), of which 1 took a like atom's place. The furthest move is 3.50 Å. Bonds between its remaining atoms that are broken: none. New ones: none.", "the_trajectory_in_r²SCAN": {"fs": 702, "steps": 160, "the_projectile's_greatest_depth_Å": -1.09, "its_closest_approaches_Å": {"Se": 1.5, "W": 3.0}, "falls_to_a_lower_electronic_state": ["0.22 eV at 169 fs", "0.17 eV at 516 fs, of which 0.17 went back into motion"], "what_came_clear": [{"what": "Ar", "through": "the top", "clear_after_fs": 93, "kinetic_energy_far_away_eV": 9.33, "degrees_from_the_normal": 28, "turned_by_degrees": 152, "cost_of_the_rest_of_its_way_when_taken_out_eV": 0.01}, {"what": "Se", "through": "the back", "clear_after_fs": 624, "from_depths_Å": [3.3], "kinetic_energy_far_away_eV": 0.67, "degrees_from_the_normal": 21, "cost_of_the_rest_of_its_way_when_taken_out_eV": 0.04}], "greatest_kinetic_energy_of_one_of_the_slab's_atoms_eV": {"Se": {"in_the_trajectory": 17.53, "from_a_head-on_collision_of_two_free_atoms": 31.23}, "W": {"in_the_trajectory": 8.32, "from_a_head-on_collision_of_two_free_atoms": 20.53}}, "where_the_energy_is_at_the_end_eV": {"the_motion_of_all_that_left": 10.0, "the_motion_of_all_that_stayed": 7.25, "potential_energy": 11.86, "taken_up_by_friction": 5.5, "lost_in_changes_of_electronic_state": 0.22, "lost_by_the_total's_error": 0.17}, "some_steps": {"columns": ["fs", "the projectile's depth, Å", "its kinetic energy, eV", "its nearest atom, Å", "the slab's kinetic energy, eV", "the potential energy, eV"], "rows": [[1.0, -3.82, 35.01, "Se 3.85", 0.0, -0.01], [6.0, -3.17, 34.92, "Se 3.21", 0.0, 0.08], [11.0, -2.52, 34.05, "Se 2.57", 0.0, 0.95], [16.2, -1.88, 29.03, "Se 1.96", 0.13, 5.84], [23.9, -1.18, 6.49, "Se 1.50", 7.28, 21.42], [34.7, -1.15, 8.36, "Se 2.42", 15.47, 11.23], [45.1, -1.43, 7.34, "Se 2.16", 9.65, 18.18], [55.9, -1.9, 8.06, "Se 2.39", 14.26, 12.82], [66.1, -2.46, 9.04, "Se 2.89", 15.73, 10.36], [75.8, -3.03, 9.31, "Se 3.42", 15.19, 10.65], [85.5, -3.6, 9.34, "Se 3.94", 14.1, 11.71], [126.8, null, null, null, 7.59, 18.19], [671.8, null, null, null, 7.37, 12.02]]}}, "the_hardest_collision": {"about": "The step with the greatest force on the projectile, before anything had left. Its potential energy counts from the slab at rest and the projectile far away, and is a single point in each method on r²SCAN's structures.", "fs": 23.9, "depth_Å": -1.18, "nearest_atom": "Se", "distance_Å": 1.5, "r²SCAN_force_eV_per_Å": 63.0, "the_projectile's_kinetic_energy_eV": 6.49, "potential_energy_eV": {"r²SCAN": 21.42, "r²SCAN+rVV10": 21.25, "PBEsol": 20.63, "RPBE": 21.95}, "the_methods'_spread": "1.32 eV, which is 4% of the impact's energy"}, "afterwards": {"about": "The slab was relaxed in r²SCAN to forces of 0.03 eV/Å, which can leave a few tenths of an eV of strain. The lasting energy is that of this slab, and of each atom or group that was taken out, relaxed and at rest, over the untouched slab's and the free projectile's. The other methods' are single points on r²SCAN's structures. One k-point couples the damage to its periodic images, so each method's value includes -0.01 eV, by which a shifted 2×2 mesh changes r²SCAN's on the same structures. Places are given less the layer's own drift and ripples.", "lasting_energy_eV (negative is downhill)": {"r²SCAN": 5.33, "r²SCAN+rVV10": 5.59, "PBEsol": 5.95, "RPBE": 4.53}, "methods_on_its_sign": "they agree", "starting_places_with_no_like_atom_within_1_Å": "1 Se", "the_furthest_moves_of_over_1_Å": ["Se from -0.51 -0.01 0.00 to -0.51 -0.01 -3.50"]}, "starting_structure": {"about": "36 atoms at and beneath the first contact, relaxed in r²SCAN. All places are in Cartesian Å, with x and y from the aim, and z from the host's top. The line of flight crosses x = y = 0 at z = 2.00.", "cell": [[11.55, -14.289, 0.0], [6.6, 17.147, 0.0], [0.0, 0.0, 17.3]], "r²SCAN_gap_on_these_k-points_eV": 2.23, "atoms": ["Se -0.51 -0.01 0.00", "Se 2.79 -0.01 0.00", "Se 1.14 2.85 0.00", "Se 1.14 -2.87 0.00", "Se -2.16 2.85 0.00", "Se -2.16 -2.87 0.00", "Se -3.81 -0.01 0.00", "Se 4.44 2.85 0.00", "Se 4.44 -2.87 0.00", "Se -0.51 5.70 0.00", "Se -0.51 -5.73 0.00", "Se 6.09 -0.01 0.00", "Se -5.46 2.85 0.00", "Se -5.46 -2.87 0.00", "Se 2.79 5.70 0.00", "W 1.14 0.94 -1.67", "W -0.51 -1.92 -1.67", "W -2.16 0.94 -1.67", "W 2.79 -1.92 -1.67", "W -0.51 3.80 -1.67", "W -3.81 -1.92 -1.67", "W 4.44 0.94 -1.67", "W 2.79 3.80 -1.67", "W 1.14 -4.78 -1.67", "W -2.16 -4.78 -1.67", "W -3.81 3.80 -1.67", "W -5.46 0.94 -1.67", "Se -0.51 -0.01 -3.33", "Se 2.79 -0.01 -3.33", "Se 1.14 2.85 -3.33", "Se 1.14 -2.87 -3.33", "Se -2.16 2.85 -3.33", "Se -2.16 -2.87 -3.33", "Se -3.81 -0.01 -3.33", "Se 4.44 2.84 -3.33", "Se 4.44 -2.87 -3.33"]}, "notes_on_the_results": {"doubts": ["The run reached its limit of time at 702 fs, while an atom was still fast or loose or might rebound, so more might yet have happened."]}, "run_times": ["r²SCAN relaxation in VASP (93 atoms): 1,131 s on 32 vCPUs (AMD EPYC).", "single points of a free atom or molecule in VASP, in several spin states (r²SCAN), 2 runs (1 atoms): 32 to 46 s each on 16 vCPUs (AMD EPYC).", "a leg of a r²SCAN trajectory in VASP, 8 runs (94 atoms): 1,458 to 9,597 s each on 32 vCPUs (AMD EPYC, Intel Xeon).", "r²SCAN relaxation in VASP, after an impact, 2 runs (92 to 93 atoms): 1,296 to 3,567 s each on 32 vCPUs (AMD EPYC, Intel Xeon).", "single points in VASP (r²SCAN, r²SCAN+rVV10, PBEsol, RPBE), 3 runs (92 to 94 atoms): 355 to 644 s each on 32 vCPUs (Intel Xeon).", "single points of a free atom or molecule in VASP, in several spin states (r²SCAN, r²SCAN+rVV10, PBEsol, RPBE), 2 runs (1 atoms): 54 to 60 s each on 16 vCPUs (AMD EPYC).", "single point in VASP (r²SCAN), 2 runs (92 to 93 atoms): 488 to 1,104 s each on 32 vCPUs (AMD EPYC, Intel Xeon).", "r²SCAN single point in VASP, with Bader's charges by critic2 (93 atoms): 375 s on 32 vCPUs (Intel Xeon)."]}